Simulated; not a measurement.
{"property": "segregation of a dopant, solute or vacancy to a planar fault", "host": "Mo", "host_structure": "bcc", "fault": "top of the slip by 1/2[1 1 -1] on (1 1 2)", "guest": "Cd on a site of Mo", "series": ["Guests on sites of Mo at the top of the slip by 1/2[1 1 -1] on (1 1 2) in bcc Mo"], "definition": "A segregation energy is that of the cell with the guest at a site, less that with it at the reference, 11.0 Å from the fault's middle. A negative one means that the fault binds the guest. The crystal has slipped by 0.43 of the vector, where its energy is highest, so a negative one lowers the barrier to slip.", "method": "r²SCAN, with plane waves and PAW, in a fixed periodic cell of 102 sites, in which the faults lie 22 Å apart and the guest 8.9 Å from its images. The learned potential PET-MAD, which knows no charge, relaxed 15 starts, with the guest or its neighbours pushed off each site. r²SCAN relaxed every atom, from each ideal site, keeping each start's symmetry, with each atomic plane's centre held sideways. The plane waves faded out smoothly about a cutoff of 450 eV, with Gaussian smearing of 0.2 eV, and energies are taken to zero width. It was relaxed on 4×4×1 k-points, and its energy is on 7×7×2. The DFT code's search for lower electronic states ran on each final structure, on the coarser mesh, and included magnetic ones. PBEsol and RPBE repeated the main sites as single points on r²SCAN's structures, at 300 and 300 eV. The structures were scaled by 0.993 for PBEsol and 1.008 for RPBE, which brings the pure host to that functional's own volume. There is no spin–orbit coupling, and no vibration or temperature. Neighbours are listed out to 3.33 Å, or to 1.22 times the nearest one's distance if that is more.", "known_errors": "These segregation energies haven't been checked against measurements. Wider or longer cells, or denser k-meshes, moved the energies of ten substitutional solutes in nonmagnetic elemental metals by 0.005 eV (5%) on average, and at most by 0.02. Larger cells weren't tried in compounds. A search with three times the starts and no symmetry changed one of 13 cases drawn at random, none of them an interstitial, by over 0.01 eV. That was Ni in TiN, by 0.06, which can leave its site in several directions. A metal's expansion is an estimate, corrected by the finer mesh's stress and a guessed stiffness, and can differ by 0.05 Å from its relaxed structure's.", "segregation_energy_on_the_site_nearest_the_fault's_middle_eV": {"r2SCAN": -0.849, "PBEsol": -0.794, "RPBE": -0.789}, "agreement": "The methods agree on the sign. They span 0.06, or 7% of their mean size.", "sites": [{"height_ang": -0.75, "segregation_energy_eV": {"r2SCAN": -0.849, "PBEsol": -0.794, "RPBE": -0.789}, "r2SCAN": {"without_the_guest": {"neighbours_ang": "2 Mo at 2.701, 3 Mo at 2.724, 2 Mo at 2.729, 1 Mo at 2.857, 3 Mo at 3.147", "bader_charge_e": -0.03}, "neighbours_ang": "2 Mo at 2.752, 1 Mo at 2.784, 2 Mo at 2.797, 1 Mo at 2.845, 1 Mo at 2.901, 1 Mo at 2.919, 2 Mo at 3.123, 1 Mo at 3.158", "move_off_the_site_ang": 0.04, "bader_charge_e": -0.26, "segregation_on_the_coarser_mesh_eV": -0.843}}, {"height_ang": -2.03, "segregation_energy_eV": {"r2SCAN": -0.497, "PBEsol": -0.441, "RPBE": -0.442}, "r2SCAN": {"without_the_guest": {"neighbours_ang": "1 Mo at 2.715, 4 Mo at 2.727, 2 Mo at 2.730, 1 Mo at 2.857, 1 Mo at 3.139, 4 Mo at 3.150", "bader_charge_e": 0.02}, "neighbours_ang": "2 Mo at 2.806, 4 Mo at 2.813, 1 Mo at 2.829, 1 Mo at 2.857, 2 Mo at 3.106, 1 Mo at 3.171, 2 Mo at 3.178", "move_off_the_site_ang": 0.08, "bader_charge_e": -0.27, "segregation_on_the_coarser_mesh_eV": -0.505}}, {"height_ang": -3.32, "segregation_energy_eV": {"r2SCAN": 0.035}, "r2SCAN": {"without_the_guest": {"neighbours_ang": "1 Mo at 2.715, 3 Mo at 2.722, 4 Mo at 2.730, 1 Mo at 3.139, 3 Mo at 3.145, 2 Mo at 3.152", "bader_charge_e": 0.01}, "neighbours_ang": "1 Mo at 2.790, 4 Mo at 2.797, 2 Mo at 2.803, 1 Mo at 2.807, 1 Mo at 3.104, 3 Mo at 3.128, 2 Mo at 3.130", "move_off_the_site_ang": 0.01, "bader_charge_e": -0.25, "segregation_on_the_coarser_mesh_eV": 0.026}}, {"height_ang": -9.74, "segregation_energy_eV": {"r2SCAN": -0.011}, "r2SCAN": {"without_the_guest": {"neighbours_ang": "7 Mo at 2.728, 1 Mo at 2.732, 5 Mo at 3.150, 1 Mo at 3.154", "bader_charge_e": 0.0}, "neighbours_ang": "8 Mo at 2.801, 4 Mo at 3.131, 2 Mo at 3.134", "move_off_the_site_ang": 0.0, "bader_charge_e": -0.25, "segregation_on_the_coarser_mesh_eV": -0.045}}, {"height_ang": -11.03, "role": "the reference", "stands_at_eV": 0.0, "r2SCAN": {"without_the_guest": {"neighbours_ang": "8 Mo at 2.729, 6 Mo at 3.150", "bader_charge_e": 0.0}, "neighbours_ang": "8 Mo at 2.801, 6 Mo at 3.131", "move_off_the_site_ang": 0.0, "bader_charge_e": -0.25}}], "relaxation_volume_at_the_reference_from_the_cell's_pressure_r2SCAN_ang3": 3.0, "clean_fault_r2SCAN": {"energy_mJ_per_m2": 1591, "expansion_along_the_normal_ang": 0.18, "volume_for_each_site_ang3": 15.77}, "perfect_crystal_r2SCAN": {"space_group": "Im-3m (229)", "unstrained_cell_to_which_the_indices_refer": {"a_ang": 3.151, "b_ang": 3.151, "c_ang": 3.151, "alpha": 90.0, "beta": 90.0, "gamma": 90.0}, "bulk_modulus_at_fixed_shape_and_sites_GPa": 272}, "structures_r2SCAN": {"about": "The atoms are those nearest the guest, in Å from it, with z along the fault's normal.", "cell_ang": [[0.0, -8.912, 0.0], [8.186, 4.456, 0.0], [0.646, -2.228, 22.051]], "at_a_height_of_-0.75_ang": ["Cd 0.000 0.000 0.000", "Mo -0.305 2.297 1.485", "Mo -0.317 -2.296 1.486", "Mo 0.908 0.001 -2.631", "Mo -0.939 -2.279 -1.320", "Mo -0.942 2.282 -1.318", "Mo 0.629 0.003 2.774", "Mo 2.900 0.006 -0.053", "Mo -2.919 -0.005 -0.040", "Mo 1.798 -2.197 -1.298", "Mo 1.799 2.200 -1.295", "Mo -1.828 0.002 -2.576", "Mo -2.101 0.001 2.764", "Mo 2.455 -2.261 1.491", "Mo 2.459 2.266 1.492", "Mo -2.999 -2.231 1.480", "Mo -2.998 2.234 1.476", "Mo 3.335 0.000 2.726", "Mo -0.030 -4.453 -0.068", "Mo -3.647 2.213 -1.321", "Mo -3.649 -2.211 -1.323", "Mo 3.640 0.001 -2.602", "Mo -0.022 -2.229 -3.879", "Mo -0.021 2.233 -3.880", "Mo -1.194 2.236 4.043", "Mo -1.195 -2.232 4.046", "Mo 1.538 -2.228 4.048", "Mo 1.539 2.231 4.050"], "at_the_reference": ["Cd 0.000 0.000 0.000", "Mo 0.922 0.001 -2.644", "Mo -0.922 -0.001 2.644", "Mo 0.921 2.292 1.319", "Mo -0.921 -2.292 -1.319", "Mo 0.921 -2.293 1.320", "Mo -0.921 2.293 -1.320", "Mo 2.802 0.000 0.004", "Mo -2.802 0.000 -0.004", "Mo 1.820 -2.204 -1.277", "Mo -1.820 2.204 1.277", "Mo 1.808 0.000 2.557", "Mo 1.821 2.204 -1.276", "Mo -1.821 -2.204 1.276", "Mo -1.808 0.000 -2.557", "Mo 3.628 -2.228 1.296", "Mo -3.628 2.228 -1.296", "Mo 3.629 2.228 1.298", "Mo -3.629 -2.228 -1.298", "Mo 0.000 -4.456 0.000", "Mo -3.646 0.000 2.581", "Mo 3.646 0.000 -2.581", "Mo 0.000 -2.238 -3.872", "Mo 0.000 2.238 3.872", "Mo 0.001 2.237 -3.873", "Mo -0.001 -2.237 3.873"]}, "run_times": ["r²SCAN relaxation of the perfect crystal, in the DFT code (1 atoms): 13 s on 8 vCPUs (AMD EPYC).", "r²SCAN single points of the perfect crystal, in the DFT code, in which at least one calculation stopped for want of memory (17 atoms): 650 s on 8 vCPUs (AMD EPYC).", "r²SCAN relaxations and single points along a slip, in the DFT code, 2 runs (17 atoms): 301 to 2,166 s each on 16 vCPUs (AMD EPYC).", "a search of a guest's sites and forms on the learned potential PET-MAD (102 atoms): 34 s on 16 vCPUs (AMD EPYC).", "r²SCAN runs of the wide cell without a guest, in the DFT code, 2 runs (102 atoms): 271 to 820 s each on 16 vCPUs (AMD EPYC, Intel Xeon).", "r²SCAN relaxation and single point of a guest at one site, in the DFT code, 5 runs (102 atoms): 1,741 to 3,092 s each on 16 vCPUs (AMD EPYC, AMD EPYC 9755, Intel Xeon 6975P-C, Intel Xeon Platinum 8488C).", "PBEsol search for the perfect crystal's volume, in the DFT code (1 atoms): 5 s on 8 vCPUs (AMD EPYC).", "PBEsol single points on r²SCAN's structures, in the DFT code, 3 runs (102 atoms): 400 to 954 s each on 16 vCPUs (AMD EPYC, Intel Xeon, Intel Xeon Platinum 8488C).", "RPBE search for the perfect crystal's volume, in the DFT code (1 atoms): 6 s on 8 vCPUs (AMD EPYC).", "RPBE single points on r²SCAN's structures, in the DFT code, 3 runs (102 atoms): 401 to 840 s each on 16 vCPUs (AMD EPYC, Intel Xeon 6975P-C, Intel Xeon Platinum 8488C)."]}